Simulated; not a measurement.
{"series": "Substitutional Pd at the 1/2⟨111⟩ edge dislocation in bcc elements", "what_changes": "the host", "about": "These values are gathered from the members' own records, and the series may have further members that aren't given here. A pair of members is compared in the methods that have both. The methods disagree on it if two put it in opposite orders, each by more than any stated margin, and it's otherwise too close to tell if one is within that margin. Signs are counted likewise. A percentage is null where the mean size is within the margin. Agreement between methods doesn't show that they're right.", "quantities": [{"quantity": "the binding energy at the best place found, in eV (positive for attraction)", "methods_and_checks": ["Plane-wave PAW DFT, on periodic arrays of dislocations 1 to 4 nm apart. PBEsol relaxed the structures, or RPBE those of Fe, Co and Ni, and the other methods are single points. This kind of calculation narrowly missed its check against measurements. r²SCAN gave 9 of 13 bindings within a factor of 1.5 (median error 18%), while H in Al, N in Fe, O in Ta and Ag in Al were 36 to 70% too weak. Differences between like cases had 13 of 16 signs right, but a median error of 53%, where 50% was allowed. That covers only the hosts Al, Fe, Ni, Cu, Ag, Ta and W."], "members": [{"member": "Nb", "PBEsol": 0.17, "r²SCAN": 0.17, "RPBE": 0.16}, {"member": "Mo", "PBEsol": 0.98, "r²SCAN": 1.03, "RPBE": 0.91}, {"member": "Ta", "PBEsol": 0.3, "r²SCAN": 0.33, "RPBE": 0.3}, {"member": "W", "PBEsol": 1.3, "r²SCAN": 1.43, "RPBE": 1.23}], "agreement": {"margin": 0.03, "all methods": {"on_each_member's_sign": {"agree": 4, "disagree": 0}, "on_each_pair's_order": {"agree": 6, "disagree": 0}}, "r²SCAN against PBEsol": {"on_each_member's_sign": {"agree": 4, "disagree": 0}, "on_each_pair's_order": {"agree": 6, "disagree": 0}, "mean_difference": 0.0525, "mean_absolute_difference_as_percent_of_the_mean_size": 7.6, "mean_absolute_difference_in_changes_between_members_as_percent_of_their_mean_size": 10.1}, "RPBE against PBEsol": {"on_each_member's_sign": {"agree": 4, "disagree": 0}, "on_each_pair's_order": {"agree": 6, "disagree": 0}, "mean_difference": -0.0375, "mean_absolute_difference_as_percent_of_the_mean_size": 5.5, "mean_absolute_difference_in_changes_between_members_as_percent_of_their_mean_size": 6.6}}}]}